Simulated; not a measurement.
{"formula": "Ga4AlSb5", "space_group": "R3m", "property": "a calculation that gave no result", "of": {"calculation": "a switching path"}, "method": {"name": "a switching path, for the crystal as relaxed in r²SCAN+rVV10", "program": "The DFT code for the ground state"}, "notes": ["The remaining notes are on the crystal's structure and ground state.", "Without spin–orbit coupling, a narrow gap in r²SCAN+rVV10 of a compound of Sb, Te, Hg or Tl can be too wide as well as too narrow.", "With spin–orbit coupling a gap in r²SCAN+rVV10 is usually too narrow, so it needn't be nearer the real one than the gap without."], "structure": {"cell": {"a": 4.325, "c": 52.961}, "sites": [["Ga", "3a", 0, 0, 0], ["Ga", "3a", 0, 0, 0.2004], ["Ga", "3a", 0, 0, 0.3998], ["Ga", "3a", 0, 0, 0.6002], ["Al", "3a", 0, 0, 0.8], ["Sb", "3a", 0, 0, 0.0499], ["Sb", "3a", 0, 0, 0.2503], ["Sb", "3a", 0, 0, 0.4498], ["Sb", "3a", 0, 0, 0.6501], ["Sb", "3a", 0, 0, 0.8504]], "relaxed_in": "r²SCAN+rVV10", "starting_structure": "a guess, made by putting other elements into another crystal's structure, and relaxing or resizing it with learned potentials"}, "ground_state": {"method": "r²SCAN+rVV10", "program": "dft", "energy_above_hull_meV_per_atom": 1, "magnetic_order": "none"}, "notes_on_the_results": {"notes": ["The polarisation would be the change from a reference, a non-polar structure halfway to the reversed crystal, and each one that DFT was given couldn't be relaxed, or changed too far as it relaxed. The search found only far references, which take a large shear, or a shift of over 1.2 Å for some atom or 0.56 Å as a root mean square. A real crystal may well not switch by so long a route. Of three far references that were found, DFT was given only the nearest two."]}, "run_times": {"this_calculation": ["The learned potential PET-OMat, screening of polarisation-switching paths (10 atoms, 3 paths): 23 s on 4 vCPUs (Intel Xeon).", "r²SCAN+rVV10 relaxation, 7 runs (10 atoms): from 15 s (192 k-points, 6 steps) to 65 s (360 k-points, 9 steps) on 16 vCPUs (AMD EPYC), summing to 4.0 min.", "r²SCAN+rVV10 single point (10 atoms, 360 k-points): 18 s on 16 vCPUs (AMD EPYC).", "Together these used 71 vCPU-minutes."]}}